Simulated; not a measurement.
{"reaction": "MnCp2 + N2H4 → Mn(NH2NH)Cp + CpH", "what": "Protolysis in the gas: the NH2NH of N2H4 takes the place of Cp on Mn, and that leaves with its H.", "abbreviations": {"CpH": "cyclopentadiene, C5H6", "Cp": "cyclopentadienyl, C5H5"}, "about": "One reaction of two uncharged molecules in the gas. The first is a precursor for atomic layer or chemical vapour deposition, a fragment of one or the product of its earlier exchanges, and the other a co-reactant, etchant, by-product or radical that it may meet. Such reactions run where doses overlap, and are only analogues of those on a surface. The reaction was listed by rule, so the same pair may react faster in another way, and its molecules may never have been made. Each is taken as a monomer, though some, such as BH3 and many of Al's, dimerise. Formulas show which atoms are joined, and no multiple bonds.", "method": {"program": "PySCF 2.15.1, in Gaussian basis sets with density fitting. Elements beyond Kr have scalar-relativistic core potentials, and lighter ones no relativity.", "search": "The learned potential OrbMol-v2 searched each molecule's shapes, conformers and spins. It sought the path from random guesses with the bonds half made, and by drawing the free molecules together, and followed each saddle down on both sides. Isomers of one complex are taken to interconvert freely.", "structures": "The lowest few forms of each molecule and the lowest path's saddles were relaxed in ωB97X-D3(BJ), in def2-TZVP with def2-SVP on C and H. So were that path's intermediates, and the reactants' complex and the deepest one where the potential binds them by over 34 kJ/mol, in one whole spin. That functional also gave the harmonic vibrations (by finite differences), the dipoles, the Mayer bond orders and the Hirshfeld charges, whose free atoms are spherical, spin-restricted Hartree–Fock ones.", "energies": "Single points on those structures in def2-TZVPD, with no counterpoise correction. ωB97M-V is the main method, and each molecule has the spin that is lowest in it. Open shells are unrestricted, and so is a singlet saddle, pair's complex or molecule with a partly filled d shell, where ωB97X-D3(BJ) finds that lower. Those states were tested for stability only in that functional, from which the others start. The d⁰ molecules of Cr, Ru and Os were tested too, unless a doubt says otherwise, but are taken as open shells only where all four functionals prefer that by 8 kJ/mol or more, since exact exchange favours it. Other singlet molecules are restricted and untested. r²SCAN has no exact exchange, and usually puts barriers too low. Spin–orbit coupling is left out, but for the levels of free O, OH and halogen atoms, which are from separate first-order PBE0 runs in our DFT code.", "thermal_terms": "Ideal gases at 1 bar, of rigid rotors with unscaled harmonic vibrations, each in one conformer. The entropy of modes under about 100 cm⁻¹ is damped by Grimme's formula. All the methods share these terms.", "rates": "Transition-state theory from the free reactants over each saddle, with Eckart's tunnelling. That is in series with their meeting, as hard spheres 5 Å across, and with the products' parting, by detailed balance with such a meeting (or for a single product, with its falling apart at kT/h). They're forward rates, in the limit of high pressure, with any complex in a steady state. An error of 10 kJ/mol changes one eightfold at 300 °C. The shared entropies' error can be tenfold too, and isn't in the spread."}, "known_errors": ["Against measurements on small molecules, ωB97M-V missed three of our five marks. Its reaction enthalpies are off by 7 kJ/mol on average (8%) in 27 cases with no transition metal, which passed, and by 20 (24%) in 14 with one, which missed. Its 16 rates of abstraction are off threefold on average, which passed. Its 12 other rates are off twentyfold, and their changes between like cases by 106%, which missed. The worst are its only two of transition metals: Ti(NMe2)4 with NH3 is ten million times too slow, for no known reason, and Fe(CO)4 with H2, which changes spin, 20,000 times too fast. Its 20 activation energies are off by 7 kJ/mol (42%), which missed. In that order CCSD(T), which lacks that Ti case, is off by 6%, 16%, elevenfold, eightfold and 21%. Four more cases have no calculated rate. Nearly all the rates are of silanes and germanes, and none is of Mo, W, Ru, Rh or Ir, nor of an exchange between centres, a silylation, an addition to an oxo or a transfer of O.", "In 47 random cases with a rate, most of them small, a separate search from other random starts gave one over ten times higher in 1 (2%), by 300,000 times, and over ten times lower in 2.", "DFT refines only the potential's lowest saddle for a stage, unless that fails. "], "molecules": {"MnCp2": {"spin": "sextet", "other_spins_over_it_kJ_mol": {"doublet": {"ωB97M-V": 12.3, "PW6B95-D3(BJ)": 16.5, "PBE0-D3(BJ)": 40.4, "r²SCAN-D4": -11.2}}, "reacting_bonds": ["Mn–C 2.39 Å, order 0.28; summed over that group's 5 donor atoms, 1.41"], "charges_e": ["Mn +0.37"], "dipole_D": 0.06, "symmetry_number": 10}, "N2H4": {"spin": "singlet", "reacting_bonds": ["H–N 1.02 Å, order 0.99"], "dipole_D": 2.04, "symmetry_number": 2}, "Mn(NH2NH)Cp": {"spin": "sextet", "reacting_bonds": ["Mn–N 1.90 Å, order 0.79; summed over that group's 2 donor atoms, 0.95"], "charges_e": ["Mn +0.40"], "dipole_D": 1.84, "symmetry_number": 1}, "CpH": {"spin": "singlet", "reacting_bonds": ["H–C 1.11 Å, order 0.92"], "dipole_D": 0.49, "symmetry_number": 2}}, "reaction_enthalpy_at_298_K_kJ_mol": {"ωB97M-V": 82.5, "PW6B95-D3(BJ)": 86.2, "PBE0-D3(BJ)": 80.3, "r²SCAN-D4": 72.8, "range": "13.4 kJ/mol, 17% of their mean size", "signs": "agree"}, "of_which_zero_point_kJ_mol": -5.1, "ωB97M-V_reaction_free_energy_at_1_bar_kJ_mol": {"100 °C": 67.7, "200 °C": 63.7, "300 °C": 59.5, "400 °C": 55.4}, "paths": [{"whole_spin": "sextet", "tries": 200, "path": "The lowest found. A lower one may exist.", "stages": [{"saddle_between": "the reactants' complex and the products' complex, by descents on the potential, whose saddle is like this one", "imaginary_mode_cm-1": "785i", "enthalpy_over_the_free_reactants_at_298_K_kJ_mol": {"ωB97M-V": 71.5, "PW6B95-D3(BJ)": 74.1, "PBE0-D3(BJ)": 57.0, "r²SCAN-D4": 44.1, "range": "30.0 kJ/mol, 49% of their mean size", "signs": "agree"}, "of_which_zero_point_kJ_mol": -10.8, "entropy_at_298_K_J_mol_K": -154.7, "parting": ["Mn–C 2.55 Å, order 0.20; summed over that group's 5 donor atoms, 0.52", "H–N 1.54 Å, order 0.25"], "forming": ["Mn–N 2.02 Å, order 0.50; summed over that group's 2 donor atoms, 0.66", "H–C 1.26 Å, order 0.65"], "charge_on_the_first_reactants_atoms_e": 0.03, "spin_on_them": 4.85, "structure_Å": "Mn 0.00 0.00 0.00; C 0.95 1.26 -2.01; H 1.98 1.35 -1.67; C 0.47 0.33 -2.91; H 1.05 -0.47 -3.37; C -0.97 0.53 -3.06; H -1.50 0.26 -3.98; C -1.27 1.75 -2.32; H -2.26 2.21 -2.24; C -0.15 2.15 -1.64; H -0.07 2.99 -0.95; C 1.14 -0.96 1.95; H 1.36 -2.02 2.02; C -0.01 -0.31 2.46; H -0.84 -0.79 2.98; C 0.10 1.08 2.17; H -0.62 1.85 2.44; C 1.33 1.29 1.49; H 1.72 2.25 1.15; C 1.98 0.03 1.35; H 2.95 -0.15 0.88; N -1.47 -1.08 -0.86; H -2.41 -1.40 -0.68; H -1.35 -0.29 -2.17; N -0.53 -2.17 -0.97; H -0.59 -2.63 -1.87; H -0.67 -2.86 -0.24"}], "lowest_complexes_found": [{"what": "the reactants' complex", "enthalpy_over_the_free_reactants_at_298_K_kJ_mol": {"ωB97M-V": -44.6, "PW6B95-D3(BJ)": -42.1, "PBE0-D3(BJ)": -46.2, "r²SCAN-D4": -49.1, "range": "7.0 kJ/mol, 15% of their mean size", "signs": "agree"}, "entropy_at_298_K_J_mol_K": -144.8, "parting": ["Mn–C 2.39 Å, order 0.28; summed over that group's 5 donor atoms, 1.13", "H–N 1.01 Å, order 0.98"], "forming": ["Mn–N 2.25 Å, order 0.32", "H–C 2.59 Å, order 0.03"], "charge_on_the_first_reactants_atoms_e": -0.2, "spin_on_them": 4.94}]}], "rates": {"°C": [100, 200, 300, 400], "log10_rate_constant_cm3_per_molecule_and_s": {"ωB97M-V": [-24.6, -22.3, -20.8, -19.7], "PW6B95-D3(BJ)": [-24.9, -22.6, -21.0, -19.9], "PBE0-D3(BJ)": [-22.5, -20.7, -19.5, -18.6], "r²SCAN-D4": [-20.7, -19.3, -18.3, -17.6], "range": [4.2, 3.3, 2.7, 2.3]}, "ωB97M-V_log10_chance_per_collision": [-15.2, -13.0, -11.5, -10.4], "ωB97M-V_limited_at_300_°C_by": "a saddle", "ωB97M-V_tunnelling_factor_at_the_highest_saddle": [1.0, 1.0, 1.0, 1.0]}, "doubts": ["Some of these results are doubtful; see the notes after them."], "notes_on_the_results": {"doubts": ["MnCp2 is lower as a doublet in r²SCAN-D4 (11 kJ/mol), but every method's values are for the sextet."]}, "run_times": ["search over shapes, conformers and spins, with the learned potential OrbMol-v2, 4 runs (6 to 21 atoms): 16 to 201 s each on 4 vCPUs (AMD EPYC).", "ωB97X-D3(BJ) relaxations and vibrations, and single points in four functionals, in PySCF, 2 runs (16 to 21 atoms): 3,846 to 6,559 s each on 8 vCPUs (AMD EPYC, Intel Xeon).", "ωB97X-D3(BJ) relaxations and vibrations, and single points in four functionals, in PySCF, 2 runs (6 to 11 atoms): 35 to 154 s each on 4 vCPUs (AMD EPYC).", "search for a reaction's path, with the learned potential OrbMol-v2, 2 runs (27 atoms): 1,499 to 1,728 s each on 16 vCPUs (AMD EPYC).", "ωB97X-D3(BJ) saddle search and vibrations, and single points in four functionals, in PySCF (27 atoms): 3,285 s on 16 vCPUs (AMD EPYC).", "ωB97X-D3(BJ) relaxation of a complex, its vibrations, and single points in four functionals, in PySCF (27 atoms): 3,360 s on 16 vCPUs (AMD EPYC)."]}